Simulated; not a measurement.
{"material": "P-3m1 La₂O₂S(0001) on Cmcm Ta₃N₅(001)", "family": "junctions of semiconductors and insulators", "design": {"substrate": "Ta3N5", "film": "La2O2S", "fit": 1}, "method": "One abrupt interface between two stoichiometric slabs in vacuum, at 0 K, with the film strained to the substrate. Indices are on the axes of each space group's standard setting. Each crystal was relaxed beforehand in r²SCAN+rVV10 in VASP. The learned potential PET-MAD ranked its faces and endings, and with D3 chose the arrangement, and but for magnetic metals and some other magnets set the film's thinning and inner displacements and each slab's far face, which DFT holds as they are. r²SCAN+rVV10 in our DFT code (PAW, 480 eV, dipole correction) relaxed up to 6 Å on each side of the interface, and the same atoms of each slab alone, for up to three pairs of endings. The values are those of the pair with the highest work of separation less the cost of its two cuts, which is the potential's less what the bare slabs gain in DFT. Band edges are those of the unstrained bulk crystals in HSE06, plus any spin–orbit shift from r²SCAN in VASP, lined up by the atoms' potentials in each slab's middle, and followed to the interface along any field there.", "check_against_measurements": {"summary": "The valence offsets were compared with published measurements on 103 pairs, whatever face was measured, and the conduction offsets on 40, many of them derived from measured gaps. They were 0.91 and 0.93 eV off (root mean square). Half of the valence offsets were within 0.38 eV, but 19 missed by over 1 eV, and the worst by 3.9 eV. Sorted afterwards, those with a face that is said to be made neutral by a partly filled plane, or with a warning of a field, did no better than predicting no change, and those with a gap of over 6 eV were about 1.2 eV off. The work and the dipole are unchecked. About a fifth of the library was added after this comparison: most of its magnets, ordered alloys and semimetals, every crystal of over 24 atoms, and those with Pr, Nd or a noble gas.", "properties": {"valence offset": {"bar": "missed, with a mean error in a change of 0.92 eV, against a bar of 0.35 and 1.76 for predicting no change", "least_change_taken_as_resolved": "0.95 eV"}, "conduction offset": {"bar": "missed, with a mean error in a change of 0.70 eV, against a bar of 0.35 and 1.42 for predicting no change", "least_change_taken_as_resolved": "0.95 eV"}}}, "known_limit": "Our DFT code often warns that a k-mesh, which is shifted off Γ, lacks the crystal's symmetry. For 107 bulk crystals with that warning, the HSE06 gaps were within 0.1 eV of VASP's. Its effect on the slabs is untested.", "warnings": ["Nothing tests how far the two crystals would react in time, or whether this interface could be grown. Other faces, endings or oxygen contents can give very different values."], "substrate": {"formula": "Ta3N5", "space_group": "Cmcm", "lattice_lengths_A": [3.874, 10.24, 10.272], "face": "(001)", "cells_in_the_ending": 1, "outer_planes_before_relaxing": "TaN, N at 0.6 Å, TaN at 2.0 Å", "on_the_relaxed_bare_face": "each element's outermost atom lies at a depth of 0.0 Å for N and 0.2 Å for Ta", "hse06_gap_eV": 2.24, "r2scan_rvv10_gap_without_spin_orbit_coupling_eV": 1.58, "spin_orbit_coupling_included": true, "bare_ionisation_energy_eV": 5.39, "bare_electron_affinity_eV": 3.15}, "film": {"formula": "La2O2S", "space_group": "P-3m1", "lattice_lengths_A": [4.042, 4.042, 6.931], "face": "(0001)", "cells_in_the_ending": 1, "outer_planes_before_relaxing": "O, La at 0.6 Å, S at 2.6 Å", "on_the_relaxed_bare_face": "each element's outermost atom lies at a depth of 0.0 Å for O, 0.6 Å for La and 2.6 Å for S", "note": "The lattice lengths are the unstrained crystal's, and the bare levels the strained film's.", "hse06_gap_eV": 4.08, "r2scan_rvv10_gap_without_spin_orbit_coupling_eV": 3.34, "spin_orbit_coupling_included": true, "bare_ionisation_energy_eV": 5.74, "bare_electron_affinity_eV": 1.66}, "fit": "6 cells of La₂O₂S(0001) on 4 of Ta₃N₅(001), with [11-20] along [100], in 79.3 Å² and 250 atoms; the film is strained by −2.5% and −4.2% in the plane and +3.0% along its normal", "values": {"valence_offset_eV": -0.9, "conduction_offset_eV": 0.94, "work_of_separation_J_per_m2": 1.6, "shortest_distance_across_A": 2.03, "interface_dipole_eV": -0.55, "alignment": "straddling (type I), with the lower conduction edge in Ta₃N₅ and the higher valence edge in Ta₃N₅"}, "standard_errors": {}, "definitions": {"valence_offset_eV": "The film's valence edge less the substrate's.", "conduction_offset_eV": "The film's conduction edge less the substrate's.", "work_of_separation_J_per_m2": "The energy to part the interface into two relaxed slabs, with the film still strained.", "shortest_distance_across_A": "The shortest distance between an atom of the substrate and one of the film.", "interface_dipole_eV": "How far joining raises the film's levels against the substrate's, from where a common vacuum level puts them."}, "search": ["the learned potential PET-MAD, with D3's dispersion, relaxed 32 placings, and has a work of separation of 1.61 J/m² for this one", "Ta₃N₅ ends, before relaxing and in one cell of its face, in TaN, N at 0.6 Å, TaN at 2.0 Å", "La₂O₂S ends, before relaxing and in one cell of its face, in O, La at 0.6 Å, S at 2.6 Å"], "other_endings": [], "bonding": "shortest distance across 2.03 Å (O–Ta, the film's atom first); contacts within 1.17 times their covalent radii and 0.7 Å of both atoms' shortest: O–Ta 5.0 per nm² at 2.03–2.06 Å, La–N 7.6 per nm² at 2.59–2.76 Å", "structure": {"cell_A": [[3.874, 0.0, 0.0], [0.0, 20.481, 0.0], [0.0, 0.0, 60.48]], "symbols": "Ta N N Ta N N N Ta Ta N N Ta N N N Ta Ta N N Ta N N N Ta Ta N N Ta N N N Ta Ta N N Ta N N N Ta Ta N N Ta N N N Ta Ta N N Ta N N N Ta Ta N N Ta N N N Ta Ta N N Ta N N N Ta Ta N N Ta N N N Ta Ta N N Ta N N N Ta Ta N N Ta N N N Ta Ta N N Ta N N N Ta Ta N N Ta N N N Ta Ta N N Ta N N N Ta Ta N N Ta N N N Ta Ta N N Ta N N N Ta Ta N N Ta N N N Ta Ta N N Ta N N N Ta Ta N N Ta N N N Ta O La S La O O La S La O O La S La O O La S La O O La S La O O La S La O O La S La O O La S La O O La S La O O La S La O O La S La O O La S La O O La S La O O La S La O O La S La O O La S La O O La S La O O La S La O", "substrate_atoms": 160, "positions_from_the_learned_potential_A": [[3.87, 11.7, 7.56], [1.93, 12.26, 7.3], [1.94, 15.06, 8.02], [1.94, 13.48, 9.12], [3.87, 12.75, 9.23], [1.94, 14.9, 10.63], [1.94, 12.23, 11.04], [0.0, 11.62, 11.23], [1.94, 13.99, 12.45], [0.0, 13.4, 12.59], [0.0, 10.72, 13.05], [0.0, 12.26, 14.4], [1.94, 12.93, 14.4], [0.0, 10.72, 15.74], [0.0, 13.4, 16.21], [1.94, 13.99, 16.35], [3.87, 11.61, 17.58], [1.94, 12.2, 17.72], [1.94, 14.88, 18.19], [1.94, 13.34, 19.53], [0.0, 12.67, 19.53], [1.94, 14.88, 20.88], [1.94, 12.2, 21.34], [3.87, 11.61, 21.48], [1.94, 13.99, 22.72], [0.0, 13.4, 22.86], [0.0, 10.72, 23.33], [0.0, 12.26, 24.67], [1.94, 12.93, 24.67], [0.0, 10.72, 26.01], [0.0, 13.4, 26.48], [1.94, 13.99, 26.62], [0.05, 11.65, 27.84], [1.99, 12.23, 28.03], [2.0, 14.89, 28.47], [2.04, 13.42, 29.98], [0.13, 12.7, 29.84], [1.78, 14.89, 31.23], [2.15, 12.1, 31.68], [0.2, 11.49, 31.53], [1.93, 16.82, 7.56], [3.87, 17.38, 7.3], [3.87, 20.18, 8.02], [3.87, 18.6, 9.12], [1.94, 17.87, 9.23], [0.0, 20.02, 10.63], [3.87, 17.35, 11.04], [1.94, 16.74, 11.23], [0.0, 19.11, 12.45], [1.94, 18.52, 12.59], [1.94, 15.84, 13.05], [1.94, 17.38, 14.4], [0.0, 18.05, 14.4], [1.94, 15.84, 15.74], [1.94, 18.52, 16.21], [0.0, 19.11, 16.35], [1.94, 16.73, 17.58], [0.0, 17.32, 17.72], [3.87, 20.0, 18.19], [3.87, 18.46, 19.53], [1.94, 17.79, 19.53], [3.87, 20.0, 20.88], [0.0, 17.32, 21.34], [1.94, 16.73, 21.48], [0.0, 19.11, 22.72], [1.94, 18.52, 22.86], [1.94, 15.84, 23.33], [1.94, 17.38, 24.67], [0.0, 18.05, 24.67], [1.94, 15.84, 26.01], [1.94, 18.52, 26.48], [0.0, 19.11, 26.62], [1.92, 16.71, 27.82], [3.84, 17.32, 27.97], [3.84, 20.02, 28.46], [3.78, 18.49, 29.79], [1.85, 17.83, 29.74], [3.72, 19.91, 31.2], [3.75, 17.26, 31.51], [1.83, 16.72, 31.45], [3.87, 1.46, 7.56], [1.93, 2.02, 7.3], [1.94, 4.82, 8.02], [1.94, 3.24, 9.12], [3.87, 2.51, 9.23], [1.94, 4.66, 10.63], [1.94, 1.99, 11.04], [0.0, 1.38, 11.23], [1.94, 3.75, 12.45], [0.0, 3.16, 12.59], [0.0, 0.48, 13.05], [0.0, 2.02, 14.4], [1.94, 2.69, 14.4], [0.0, 0.48, 15.74], [0.0, 3.16, 16.21], [1.94, 3.75, 16.35], [3.87, 1.37, 17.58], [1.94, 1.96, 17.72], [1.94, 4.64, 18.19], [1.94, 3.1, 19.53], [0.0, 2.43, 19.53], [1.94, 4.64, 20.88], [1.94, 1.96, 21.34], [3.87, 1.37, 21.48], [1.94, 3.75, 22.72], [0.0, 3.16, 22.86], [0.0, 0.48, 23.33], [0.0, 2.02, 24.67], [1.94, 2.69, 24.67], [0.0, 0.48, 26.01], [0.0, 3.16, 26.48], [1.94, 3.75, 26.62], [3.84, 1.41, 27.84], [1.88, 1.99, 28.02], [1.88, 4.65, 28.47], [1.83, 3.19, 29.98], [3.75, 2.46, 29.84], [2.09, 4.65, 31.23], [1.72, 1.86, 31.67], [3.67, 1.25, 31.53], [1.93, 6.58, 7.56], [3.87, 7.14, 7.3], [3.87, 9.94, 8.02], [3.87, 8.36, 9.12], [1.94, 7.63, 9.23], [0.0, 9.78, 10.63], [3.87, 7.11, 11.04], [1.94, 6.5, 11.23], [0.0, 8.87, 12.45], [1.94, 8.28, 12.59], [1.94, 5.6, 13.05], [1.94, 7.14, 14.4], [0.0, 7.81, 14.4], [1.94, 5.6, 15.74], [1.94, 8.28, 16.21], [0.0, 8.87, 16.35], [1.94, 6.49, 17.58], [0.0, 7.08, 17.72], [3.87, 9.76, 18.19], [3.87, 8.22, 19.53], [1.94, 7.55, 19.53], [3.87, 9.76, 20.88], [0.0, 7.08, 21.34], [1.94, 6.49, 21.48], [0.0, 8.87, 22.72], [1.94, 8.28, 22.86], [1.94, 5.6, 23.33], [1.94, 7.14, 24.67], [0.0, 7.81, 24.67], [1.94, 5.6, 26.01], [1.94, 8.28, 26.48], [0.0, 8.87, 26.62], [1.96, 6.47, 27.82], [0.03, 7.08, 27.97], [0.05, 9.78, 28.46], [0.09, 8.25, 29.79], [2.03, 7.59, 29.74], [0.13, 9.67, 31.2], [0.13, 7.01, 31.51], [2.05, 6.48, 31.45], [2.9, 5.19, 53.18], [0.96, 4.04, 52.55], [2.9, 2.9, 50.55], [2.9, 5.17, 48.55], [0.96, 4.02, 47.88], [2.9, 5.18, 46.07], [0.96, 4.03, 45.39], [2.9, 2.89, 43.4], [2.9, 5.17, 41.41], [0.96, 4.02, 40.74], [2.9, 5.18, 38.92], [1.0, 4.04, 38.3], [3.08, 2.88, 36.4], [2.95, 5.08, 34.46], [1.01, 3.99, 33.98], [0.96, 8.6, 53.18], [2.9, 7.45, 52.55], [0.96, 6.31, 50.55], [0.96, 8.59, 48.55], [2.9, 7.43, 47.88], [0.96, 8.59, 46.07], [2.9, 7.44, 45.39], [0.96, 6.3, 43.4], [0.96, 8.58, 41.41], [2.9, 7.43, 40.74], [0.96, 8.59, 38.92], [2.89, 7.45, 38.22], [0.93, 6.33, 36.29], [0.28, 8.61, 33.56], [2.16, 7.19, 33.36], [2.9, 12.01, 53.18], [0.96, 10.86, 52.55], [2.9, 9.72, 50.55], [2.9, 12.0, 48.55], [0.96, 10.85, 47.88], [2.9, 12.01, 46.07], [0.96, 10.86, 45.39], [2.9, 9.72, 43.4], [2.9, 12.0, 41.41], [0.96, 10.85, 40.74], [2.9, 12.01, 38.92], [0.94, 10.83, 38.23], [2.7, 9.65, 36.05], [2.42, 12.06, 34.42], [0.42, 11.08, 33.5], [0.96, 15.43, 53.18], [2.9, 14.28, 52.55], [0.96, 13.14, 50.55], [0.96, 15.41, 48.55], [2.9, 14.26, 47.88], [0.96, 15.42, 46.07], [2.9, 14.27, 45.39], [0.96, 13.13, 43.4], [0.96, 15.41, 41.41], [2.9, 14.26, 40.74], [0.96, 15.42, 38.92], [2.87, 14.28, 38.3], [0.78, 13.12, 36.4], [0.92, 15.32, 34.46], [2.86, 14.23, 33.98], [2.9, 18.84, 53.18], [0.96, 17.69, 52.55], [2.9, 16.55, 50.55], [2.9, 18.83, 48.55], [0.96, 17.67, 47.88], [2.9, 18.83, 46.07], [0.96, 17.68, 45.39], [2.9, 16.55, 43.4], [2.9, 18.82, 41.41], [0.96, 17.67, 40.74], [2.9, 18.83, 38.92], [0.97, 17.69, 38.22], [2.94, 16.57, 36.29], [3.59, 18.85, 33.56], [1.71, 17.43, 33.36], [0.96, 1.77, 53.18], [2.9, 0.62, 52.55], [0.96, 19.96, 50.55], [0.96, 1.76, 48.55], [2.9, 0.61, 47.88], [0.96, 1.77, 46.07], [2.9, 0.62, 45.39], [0.96, 19.96, 43.4], [0.96, 1.75, 41.41], [2.9, 0.61, 40.74], [0.96, 1.77, 38.92], [2.93, 0.59, 38.24], [1.17, 19.89, 36.04], [1.45, 1.82, 34.42], [3.46, 0.84, 33.5]], "relaxed_positions_A": [[3.87, 11.7, 7.56], [1.93, 12.26, 7.3], [1.94, 15.06, 8.02], [1.94, 13.48, 9.12], [3.87, 12.75, 9.23], [1.94, 14.9, 10.63], [1.94, 12.23, 11.04], [0.0, 11.62, 11.23], [1.94, 13.99, 12.45], [0.0, 13.4, 12.59], [0.0, 10.72, 13.05], [0.0, 12.26, 14.4], [1.94, 12.93, 14.4], [0.0, 10.72, 15.74], [0.0, 13.4, 16.21], [1.94, 13.99, 16.35], [3.87, 11.61, 17.58], [1.94, 12.2, 17.72], [1.94, 14.88, 18.19], [1.94, 13.34, 19.53], [0.0, 12.67, 19.53], [1.94, 14.88, 20.88], [1.94, 12.2, 21.34], [3.87, 11.61, 21.48], [1.94, 13.99, 22.72], [0.0, 13.4, 22.86], [0.0, 10.72, 23.33], [0.0, 12.26, 24.67], [1.94, 12.93, 24.67], [0.0, 10.72, 26.01], [0.0, 13.4, 26.48], [1.94, 13.99, 26.62], [0.04, 11.66, 27.84], [1.99, 12.22, 28.02], [2.0, 14.89, 28.47], [2.03, 13.46, 29.98], [0.12, 12.71, 29.84], [1.77, 14.88, 31.27], [2.15, 12.09, 31.67], [0.2, 11.48, 31.53], [1.93, 16.82, 7.56], [3.87, 17.38, 7.3], [3.87, 20.18, 8.02], [3.87, 18.6, 9.12], [1.94, 17.87, 9.23], [0.0, 20.02, 10.63], [3.87, 17.35, 11.04], [1.94, 16.74, 11.23], [0.0, 19.11, 12.45], [1.94, 18.52, 12.59], [1.94, 15.84, 13.05], [1.94, 17.38, 14.4], [0.0, 18.05, 14.4], [1.94, 15.84, 15.74], [1.94, 18.52, 16.21], [0.0, 19.11, 16.35], [1.94, 16.73, 17.58], [0.0, 17.32, 17.72], [3.87, 20.0, 18.19], [3.87, 18.46, 19.53], [1.94, 17.79, 19.53], [3.87, 20.0, 20.88], [0.0, 17.32, 21.34], [1.94, 16.73, 21.48], [0.0, 19.11, 22.72], [1.94, 18.52, 22.86], [1.94, 15.84, 23.33], [1.94, 17.38, 24.67], [0.0, 18.05, 24.67], [1.94, 15.84, 26.01], [1.94, 18.52, 26.48], [0.0, 19.11, 26.62], [1.92, 16.72, 27.82], [3.84, 17.32, 27.97], [3.83, 20.02, 28.46], [3.78, 18.53, 29.79], [1.85, 17.84, 29.73], [3.72, 19.9, 31.22], [3.74, 17.24, 31.51], [1.82, 16.73, 31.44], [3.87, 1.46, 7.56], [1.93, 2.02, 7.3], [1.94, 4.82, 8.02], [1.94, 3.24, 9.12], [3.87, 2.51, 9.23], [1.94, 4.66, 10.63], [1.94, 1.99, 11.04], [0.0, 1.38, 11.23], [1.94, 3.75, 12.45], [0.0, 3.16, 12.59], [0.0, 0.48, 13.05], [0.0, 2.02, 14.4], [1.94, 2.69, 14.4], [0.0, 0.48, 15.74], [0.0, 3.16, 16.21], [1.94, 3.75, 16.35], [3.87, 1.37, 17.58], [1.94, 1.96, 17.72], [1.94, 4.64, 18.19], [1.94, 3.1, 19.53], [0.0, 2.43, 19.53], [1.94, 4.64, 20.88], [1.94, 1.96, 21.34], [3.87, 1.37, 21.48], [1.94, 3.75, 22.72], [0.0, 3.16, 22.86], [0.0, 0.48, 23.33], [0.0, 2.02, 24.67], [1.94, 2.69, 24.67], [0.0, 0.48, 26.01], [0.0, 3.16, 26.48], [1.94, 3.75, 26.62], [3.83, 1.42, 27.84], [1.89, 1.98, 28.02], [1.88, 4.65, 28.47], [1.85, 3.22, 29.98], [3.75, 2.47, 29.84], [2.1, 4.64, 31.27], [1.72, 1.85, 31.67], [3.67, 1.24, 31.52], [1.93, 6.58, 7.56], [3.87, 7.14, 7.3], [3.87, 9.94, 8.02], [3.87, 8.36, 9.12], [1.94, 7.63, 9.23], [0.0, 9.78, 10.63], [3.87, 7.11, 11.04], [1.94, 6.5, 11.23], [0.0, 8.87, 12.45], [1.94, 8.28, 12.59], [1.94, 5.6, 13.05], [1.94, 7.14, 14.4], [0.0, 7.81, 14.4], [1.94, 5.6, 15.74], [1.94, 8.28, 16.21], [0.0, 8.87, 16.35], [1.94, 6.49, 17.58], [0.0, 7.08, 17.72], [3.87, 9.76, 18.19], [3.87, 8.22, 19.53], [1.94, 7.55, 19.53], [3.87, 9.76, 20.88], [0.0, 7.08, 21.34], [1.94, 6.49, 21.48], [0.0, 8.87, 22.72], [1.94, 8.28, 22.86], [1.94, 5.6, 23.33], [1.94, 7.14, 24.67], [0.0, 7.81, 24.67], [1.94, 5.6, 26.01], [1.94, 8.28, 26.48], [0.0, 8.87, 26.62], [1.96, 6.48, 27.82], [0.03, 7.08, 27.97], [0.04, 9.78, 28.46], [0.09, 8.29, 29.79], [2.03, 7.6, 29.73], [0.15, 9.66, 31.22], [0.13, 7.0, 31.51], [2.05, 6.49, 31.44], [2.9, 5.2, 53.18], [0.96, 4.05, 52.55], [2.9, 2.91, 50.55], [2.9, 5.19, 48.55], [0.96, 4.03, 47.88], [2.9, 5.19, 46.07], [0.97, 4.04, 45.4], [2.9, 2.91, 43.4], [2.9, 5.18, 41.41], [0.96, 4.03, 40.74], [2.9, 5.19, 38.93], [1.0, 4.06, 38.3], [3.09, 2.89, 36.39], [2.93, 5.1, 34.44], [0.99, 3.99, 33.99], [0.97, 8.61, 53.18], [2.9, 7.47, 52.55], [0.96, 6.32, 50.55], [0.96, 8.6, 48.55], [2.9, 7.45, 47.88], [0.97, 8.61, 46.07], [2.9, 7.46, 45.4], [0.97, 6.32, 43.4], [0.97, 8.6, 41.41], [2.9, 7.45, 40.74], [0.97, 8.61, 38.93], [2.89, 7.46, 38.22], [0.92, 6.36, 36.27], [0.3, 8.61, 33.59], [2.17, 7.22, 33.35], [2.9, 12.03, 53.18], [0.96, 10.88, 52.55], [2.9, 9.74, 50.55], [2.9, 12.01, 48.55], [0.96, 10.86, 47.88], [2.9, 12.02, 46.07], [0.97, 10.87, 45.4], [2.9, 9.73, 43.4], [2.9, 12.01, 41.41], [0.96, 10.86, 40.74], [2.9, 12.02, 38.93], [0.94, 10.85, 38.24], [2.68, 9.64, 36.03], [2.42, 12.07, 34.41], [0.41, 11.07, 33.5], [0.97, 15.44, 53.18], [2.9, 14.29, 52.55], [0.96, 13.15, 50.55], [0.96, 15.43, 48.55], [2.9, 14.27, 47.88], [0.97, 15.43, 46.07], [2.9, 14.28, 45.4], [0.97, 13.15, 43.4], [0.97, 15.42, 41.41], [2.9, 14.27, 40.74], [0.97, 15.43, 38.93], [2.87, 14.3, 38.3], [0.78, 13.13, 36.39], [0.94, 15.34, 34.44], [2.88, 14.24, 33.99], [2.9, 18.85, 53.18], [0.96, 17.71, 52.55], [2.9, 16.56, 50.55], [2.9, 18.84, 48.55], [0.96, 17.69, 47.88], [2.9, 18.85, 46.07], [0.97, 17.7, 45.4], [2.9, 16.56, 43.4], [2.9, 18.84, 41.41], [0.96, 17.69, 40.74], [2.9, 18.85, 38.93], [0.98, 17.7, 38.22], [2.95, 16.6, 36.27], [3.57, 18.85, 33.59], [1.7, 17.46, 33.35], [0.97, 1.79, 53.18], [2.9, 0.64, 52.55], [0.96, 19.98, 50.55], [0.96, 1.77, 48.55], [2.9, 0.62, 47.88], [0.97, 1.78, 46.07], [2.9, 0.63, 45.4], [0.97, 19.97, 43.4], [0.97, 1.77, 41.41], [2.9, 0.62, 40.74], [0.97, 1.78, 38.93], [2.93, 0.61, 38.24], [1.19, 19.88, 36.04], [1.45, 1.83, 34.41], [3.46, 0.83, 33.5]], "largest_force_eV_per_A": 0.07}, "notes_on_the_results": {"warnings": ["In the slab of La₂O₂S, the elements' potentials have shifted from the bulk's by amounts that differ by 0.33 eV, and their mean places its edges."]}, "run_times": ["structure search with the learned potential PET-MAD and D3 (250 atoms): 384 s on 16 vCPUs (AMD EPYC).", "r²SCAN+rVV10 potentials and edges of a bulk crystal in our DFT code, 2 runs (5 to 16 atoms): 5 to 6 s each on 16 vCPUs (AMD EPYC).", "HSE06 band edges of a bulk crystal in our DFT code, 2 runs (5 to 16 atoms): 8 to 13 s each on 16 vCPUs (AMD EPYC).", "r²SCAN+rVV10 relaxation of a slab in our DFT code, 3 runs (90 to 250 atoms): 64 to 1,476 s each on 16 vCPUs (AMD EPYC, Intel Xeon).", "r²SCAN+rVV10 single point of a slab in our DFT code (250 atoms): 247 s on 60 vCPUs (AMD EPYC).", "r²SCAN+rVV10 single point of a slab in our DFT code, 2 runs (90 to 160 atoms): 43 to 166 s each on 16 vCPUs (AMD EPYC)."]}